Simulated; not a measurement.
{"series": "Slip in hcp Zn", "what_changes": "the fault or slip", "about": "These values are gathered from the members' own records, and the series may have further members that aren't given here. A pair of members is compared in the methods that have both. The methods disagree on it if two put it in opposite orders, each by more than any stated margin, and it's otherwise too close to tell if one is within that margin. Signs are counted likewise. A percentage is null where the mean size is within the margin. Agreement between methods doesn't show that they're right.", "quantities": [{"quantity": "the highest energy on the straight path, in mJ/m²", "methods_and_checks": ["r²SCAN relaxed a member in the DFT code, with plane waves and PAW, and any other functional is a single point on that structure, scaled to its own volume but for HSE06 and TASK. The energy of slip hasn't been checked against measurements."], "members": [{"member": "slip by 1/3[-1 -1 2 3] on (1 1 -2 2)", "r2SCAN": 643.0, "PBEsol": 651.0, "RPBE": 455.0, "LDA": 686.0}, {"member": "slip by 1/3[-1 2 -1 0] on (1 0 -1 0)", "r2SCAN": 680.0, "PBEsol": 636.0, "RPBE": 448.0, "LDA": 688.0}, {"member": "slip by 1/3[-1 2 -1 0] on (1 0 -1 1)", "r2SCAN": 594.0, "PBEsol": 562.0, "RPBE": 383.0, "LDA": 596.0}, {"member": "slip by 1/3[1 -1 0 0] on (0 0 0 1)", "r2SCAN": 160.0, "PBEsol": 165.0, "RPBE": 99.2, "LDA": 173.0}, {"member": "slip by 1/3[2 -1 -1 0] on (0 0 0 1)", "r2SCAN": 271.0, "PBEsol": 340.0, "RPBE": 208.0, "LDA": 350.0}], "agreement": {"margin": 5.0, "all methods": {"on_each_member's_sign": {"agree": 5, "disagree": 0}, "on_each_pair's_order": {"agree": 9, "disagree": 1}}, "PBEsol against r2SCAN": {"on_each_member's_sign": {"agree": 5, "disagree": 0}, "on_each_pair's_order": {"agree": 9, "disagree": 1}, "mean_difference": 1.2, "mean_absolute_difference_as_percent_of_the_mean_size": 6.7, "mean_absolute_difference_in_changes_between_members_as_percent_of_their_mean_size": 18.8}, "RPBE against r2SCAN": {"on_each_member's_sign": {"agree": 5, "disagree": 0}, "on_each_pair's_order": {"agree": 9, "disagree": 1}, "mean_difference": -151.0, "mean_absolute_difference_as_percent_of_the_mean_size": 32.1, "mean_absolute_difference_in_changes_between_members_as_percent_of_their_mean_size": 34.7}, "LDA against r2SCAN": {"on_each_member's_sign": {"agree": 5, "disagree": 0}, "on_each_pair's_order": {"agree": 9, "disagree": 0, "too_close_to_tell": 1}, "mean_difference": 29.0, "mean_absolute_difference_as_percent_of_the_mean_size": 6.2, "mean_absolute_difference_in_changes_between_members_as_percent_of_their_mean_size": 13.4}}}, {"quantity": "the highest energy on the path that relaxes sideways, in mJ/m²", "methods_and_checks": ["r²SCAN relaxed a member in the DFT code, with plane waves and PAW, and any other functional is a single point on that structure, scaled to its own volume but for HSE06 and TASK. The energy of slip hasn't been checked against measurements."], "members": [{"member": "slip by 1/3[-1 -1 2 3] on (1 1 -2 2)", "r2SCAN": 537.0, "PBEsol": 516.0, "RPBE": 365.0, "LDA": 551.0}, {"member": "slip by 1/3[-1 2 -1 0] on (1 0 -1 1)", "r2SCAN": 511.0, "PBEsol": 479.0, "RPBE": 338.0, "LDA": 508.0}, {"member": "slip by 1/3[2 -1 -1 0] on (0 0 0 1)", "r2SCAN": 159.0, "PBEsol": 164.0, "RPBE": 98.4, "LDA": 172.0}], "agreement": {"margin": 5.0, "all methods": {"on_each_member's_sign": {"agree": 3, "disagree": 0}, "on_each_pair's_order": {"agree": 3, "disagree": 0}}, "PBEsol against r2SCAN": {"on_each_member's_sign": {"agree": 3, "disagree": 0}, "on_each_pair's_order": {"agree": 3, "disagree": 0}, "mean_difference": -16.0, "mean_absolute_difference_as_percent_of_the_mean_size": 4.8, "mean_absolute_difference_in_changes_between_members_as_percent_of_their_mean_size": 9.8}, "RPBE against r2SCAN": {"on_each_member's_sign": {"agree": 3, "disagree": 0}, "on_each_pair's_order": {"agree": 3, "disagree": 0}, "mean_difference": -135.0, "mean_absolute_difference_as_percent_of_the_mean_size": 33.6, "mean_absolute_difference_in_changes_between_members_as_percent_of_their_mean_size": 29.7}, "LDA against r2SCAN": {"on_each_member's_sign": {"agree": 3, "disagree": 0}, "on_each_pair's_order": {"agree": 3, "disagree": 0}, "mean_difference": 8.0, "mean_absolute_difference_as_percent_of_the_mean_size": 2.5, "mean_absolute_difference_in_changes_between_members_as_percent_of_their_mean_size": 4.5}}}]}